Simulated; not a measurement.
{"formula": "Ca7Cu3", "space_group": "P6_3mc", "property": "orbital make-up of the electronic states", "method": {"name": "r²SCAN, with Löwdin's projections of the states", "program": "our DFT code", "known_error": "In our tests on 61 crystals, our DFT code and VASP agreed within 0.05 eV on a centre and 1 point on a share nine times in ten, but another choice of orbitals often changes a share by 10 to 60% of itself, and typically moves a centre by 0.1 eV, or by 0.3 for an early metal's d and 0.7 for a metal's p."}, "notes": ["Our DFT code projects the states on free atoms' orbitals, made orthogonal by Löwdin's method, and our own script averages over energy, so counts and shares are approximate.", "A shell's centre is the mean energy of the middle 80% of its filled states, over all its element's atoms, and its marks are the means around their 10% and 90% points. Its count includes its share of the bonds, so a formally empty shell has one too.", "Energies are from the Fermi level, and states are counted down to −12 eV. A shell may have gaps between its marks, so its centre is a mean and needn't be a level. Weight in a distant band can pull a mark far out, and the centre too.", "Densities of states are of both spins, and are converged to about 5%, except beside narrow peaks and in dips. Those at the Fermi level are averaged over about 0.1 eV, so beside a steep edge they take in its tail.", "The empty d shell of Ca is projected on for the shares, and not for the counts.", "The d shell of Ca is wide enough to take in part of the neighbours' states, so its weight at the Fermi level can be too high."], "caution": "Some of these results are doubtful; see the notes after them.", "structure": {"cell": {"a": 10.33, "c": 6.616}, "sites": [["Ca", "2b", "1/3", "2/3", 0], ["Ca", "6c", 0.1254, 0.8746, 0.2105], ["Ca", "6c", 0.4586, 0.5414, 0.519], ["Cu", "6c", 0.1885, 0.8115, 0.7875]], "relaxed_in": "r²SCAN", "starting_structure": "a guess, made by putting other elements into a known structure and scaling its cell"}, "values": {"filled_shells": {"Cu 3d": {"electrons_per_atom": 9.9, "centre_eV": -2.95, "lower_mark_eV": -3.1, "upper_mark_eV": -2.8}}, "states_at_the_fermi_level_per_eV_per_atom": 0.7, "mean_states_per_eV_per_atom_in_ranges_from_the_fermi_level": {"−1.5 to 0 eV": 0.51, "−0.3 to 0 eV": 0.57, "0 to 0.3 eV": 0.88, "0 to 1.5 eV": 1.06}, "shares_at_the_fermi_level_percent": {"Ca 3d": 56, "Cu 3d": 2, "the rest": 43}, "states_at_the_fermi_level_per_eV_per_atom_of_its_element": {"Ca 3d": 0.55, "Cu 3d": 0.045}}, "ground_state": {"method": "r²SCAN", "program": "our DFT code", "energy_above_hull_meV_per_atom": 42, "magnetic_order": "none"}, "notes_on_the_results": {"notes": ["Within 1.5 eV of the Fermi level the density of states, per eV and atom and averaged over about 0.1 eV, is highest (1.37) at +1.05 eV. Within 1.5 eV of the Fermi level it is lowest (0.41) at −1.10 eV.", "The rest of the states lies in shells that aren't named, such as most elements' outer s, or in no orbital, as between the atoms. At the Fermi level it is so large that the named shells are a poor description. Most metals' empty p shells aren't projected on, so their neighbours' counts and shares take in part of that weight."]}, "run_times": {"this_property": ["Our DFT code, r²SCAN single point with density of states, 2 runs (20 atoms, 96 k-points, 640-point k-mesh for the density of states): 71 to 77 s each on 16 vCPUs (AMD EPYC).", "Of these, the runs added for the analysis of the shells (methods run: r²SCAN) used 21 vCPU-minutes.", "Of these, the runs added for the analysis of the Fermi level (methods run: r²SCAN) used 19 vCPU-minutes.", "A calculation may also rest on runs that weren't added for it."]}}